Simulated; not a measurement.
{"series": "Pairs of Ge on a site of La with a defect on a site of O in hexagonal La2O3, at the charge 0", "what_changes": "the partner", "about": "These values are gathered from the members' own records, and the series may have further members that aren't given here. A pair of members is compared in the methods that have both. The methods disagree on it if two put it in opposite orders, each by more than any stated margin, and it's otherwise too close to tell if one is within that margin. Signs are counted likewise. A percentage is null where the mean size is within the margin. Agreement between methods doesn't show that they're right.", "quantities": [{"quantity": "the relaxation volume, in Å³", "methods_and_checks": ["Plane-wave PAW DFT, from supercells' stresses, with each method on its own lattice. Against measurements, and as a share of their mean size, HSE06 missed the volumes of 12 dopants in Si, Ge, GaAs and diamond by 20% on average, the pressure shifts of 16 levels in Si, Ge, GaAs and InP by 19%, and the traceless dipoles of 6 defects in Si and diamond by 26%, with every clear sign right. Most of those levels' shifts are largely the band's own. No other host was checked, and so no oxide or nitride."], "members": [{"member": "F on a site of O", "HSE06": 5.3, "DD-r²SCAN": 4.0, "r²SCAN": 4.0}, {"member": "N on a site of O", "HSE06": 0.0, "DD-r²SCAN": -1.4, "r²SCAN": -1.3}], "agreement": {"margin": 0.7, "all methods": {"on_each_member's_sign": {"agree": 1, "disagree": 0, "too_close_to_tell": 1}, "on_each_pair's_order": {"agree": 1, "disagree": 0}}, "DD-r²SCAN against HSE06": {"on_each_member's_sign": {"agree": 1, "disagree": 0, "too_close_to_tell": 1}, "on_each_pair's_order": {"agree": 1, "disagree": 0}, "mean_difference": -1.35, "mean_absolute_difference_as_percent_of_the_mean_size": 50.9, "mean_absolute_difference_in_changes_between_members_as_percent_of_their_mean_size": 1.9}, "r²SCAN against HSE06": {"on_each_member's_sign": {"agree": 1, "disagree": 0, "too_close_to_tell": 1}, "on_each_pair's_order": {"agree": 1, "disagree": 0}, "mean_difference": -1.3, "mean_absolute_difference_as_percent_of_the_mean_size": 49.1, "mean_absolute_difference_in_changes_between_members_as_percent_of_their_mean_size": 0.0}}}]}